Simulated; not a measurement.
{"formula": "Y2(CO3)3", "space_group": "I2_13", "property": "Bader charges", "method": {"name": "r²SCAN, with Bader's analysis of the density", "program": "our DFT code", "known_error": "In our tests on over 100 crystals, our DFT code's and VASP's mean charges of an element differed by 0.01 e in the median, and by about 0.3 e at most, in perchlorates, where our DFT code's match a calculation with all the electrons."}, "notes": ["A Bader charge is not an oxidation state: in a salt it's usually smaller, and in an alloy it also counts how the atoms share the space.", "Our own script averages the atoms' charges, and gives any maximum of the density on a bond between two like atoms of a non-metal or metalloid to those atoms.", "The remaining notes are on the crystal's structure and ground state.", "The gap in r²SCAN is typically 20 to 30% too narrow, by our tests."], "structure": {"cell": {"a": 9.12}, "sites": [["Y", "8a", 0.0281, 0.0281, 0.0281], ["C", "12b", 0.3371, 0, 0.25], ["O", "12b", 0.4778, 0, 0.25], ["O", "24c", 0.0032, 0.3723, 0.2694]], "relaxed_in": "r²SCAN", "starting_structure": "a guess, made by putting other elements into another crystal's structure, and relaxing or resizing it with learned potentials"}, "values": {"mean_charges_e": {"Y": 2.35, "C": 2.39, "O": -1.32}, "mean_basin_volumes_Å3": {"Y": 12.5, "C": 3.3, "O": 15.3}}, "ground_state": {"method": "r²SCAN", "program": "our DFT code", "energy_above_hull_meV_per_atom": 0, "magnetic_order": "none"}, "notes_on_the_results": {"notes": ["The basins leave out 9% of the cell, where the density is under 0.001 electrons per bohr³."]}, "run_times": {"this_property": ["Our DFT code, r²SCAN single point with Bader charges (28 atoms, 5×5×5 k-mesh): 37 s on 4 vCPUs (AMD EPYC)."]}}